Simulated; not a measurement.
{"series": "The size of W on a site of In in crystals with a gap, at the charge +1", "what_changes": "the host", "about": "These values are gathered from the members' own records, and the series may have further members that aren't given here. A pair of members is compared in the methods that have both. The methods disagree on it if two put it in opposite orders, each by more than any stated margin, and it's otherwise too close to tell if one is within that margin. Signs are counted likewise. A percentage is null where the mean size is within the margin. Agreement between methods doesn't show that they're right.", "quantities": [{"quantity": "the relaxation volume with the Fermi level tied to the conduction band's edge, in Å³", "methods_and_checks": ["Plane-wave PAW DFT, from supercells' stresses, with each method on its own lattice. Against measurements, and as a share of their mean size, HSE06 missed the volumes of 12 dopants in Si, Ge, GaAs and diamond by 20% on average, the pressure shifts of 16 levels in Si, Ge, GaAs and InP by 19%, and the traceless dipoles of 6 defects in Si and diamond by 26%, with every clear sign right. Most of those levels' shifts are largely the band's own. No other host was checked, and so no oxide or nitride."], "members": [{"member": "crystalline InGaZnO4 with Ga and Zn ordered", "HSE06": 3.2, "DD-r²SCAN": 3.2, "r²SCAN": 2.9}, {"member": "zinc-blende InP", "HSE06": 6.8, "DD-r²SCAN": 6.9, "r²SCAN": 6.3}], "agreement": {"margin": 0.7, "all methods": {"on_each_member's_sign": {"agree": 2, "disagree": 0}, "on_each_pair's_order": {"agree": 1, "disagree": 0}}, "DD-r²SCAN against HSE06": {"on_each_member's_sign": {"agree": 2, "disagree": 0}, "on_each_pair's_order": {"agree": 1, "disagree": 0}, "mean_difference": 0.05, "mean_absolute_difference_as_percent_of_the_mean_size": 1.0, "mean_absolute_difference_in_changes_between_members_as_percent_of_their_mean_size": 2.8}, "r²SCAN against HSE06": {"on_each_member's_sign": {"agree": 2, "disagree": 0}, "on_each_pair's_order": {"agree": 1, "disagree": 0}, "mean_difference": -0.4, "mean_absolute_difference_as_percent_of_the_mean_size": 8.0, "mean_absolute_difference_in_changes_between_members_as_percent_of_their_mean_size": 5.6}}}]}